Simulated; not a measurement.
{"series": "Adsorption of PH3 on β-Si₃N₄(0001)", "what_changes": "how the surface is ended", "about": "These values are gathered from the members' own records, and the series may have further members that aren't given here. A pair of members is compared in the methods that have both. The methods disagree on it if two put it in opposite orders, each by more than any stated margin, and it's otherwise too close to tell if one is within that margin. Signs are counted likewise. A percentage is null where the mean size is within the margin. Agreement between methods doesn't show that they're right.", "quantities": [{"quantity": "adsorption energy, in eV", "methods_and_checks": ["Plane-wave PAW DFT, with one adsorbate in a periodic slab's cell. A learned potential proposed the poses, r²SCAN+rVV10 relaxed the best, and the other functionals took its lowest structure, which they relaxed again on metals and left as it was elsewhere, so another form may be lower in them. Each value is for the lowest structure found in which the adsorbate stays whole, counted from the clean slab and the free adsorbate, and is negative for binding. A member that reacted in every start, or in effect in its lowest structure, is missing. Reactions weren't searched for and no barrier was calculated, so a member with no remark on a lower product may be only metastable too. Members can also differ in their cell, as each one's coverage shows, and unlike surfaces in their slab's thickness and in how fully they're ended."], "members": [{"member": "bare β-Si₃N₄(0001)", "note": "0.7 per nm²; P bonded to the surface's Si at 2.33 Å; counted from a metastable form of the clean slab; the search also met a lower product of a reaction, at -2.17 eV in r²SCAN+rVV10; its class is unchecked against measurements", "r²SCAN+rVV10": -1.86, "rev-vdW-DF2": -1.71, "RPBE-D3": -1.64, "HSE06-D3": -2.01, "ωB97M-V": -1.79}, {"member": "β-Si₃N₄(0001) with 6.0 Cl and 6.0 NH per nm²", "note": "0.7 per nm²; no bond to the surface; its class is unchecked against measurements", "r²SCAN+rVV10": -0.15, "rev-vdW-DF2": -0.15, "RPBE-D3": -0.16, "HSE06-D3": -0.21, "ωB97M-V": -0.18}, {"member": "β-Si₃N₄(0001) with 6.0 F and 6.0 NH per nm²", "note": "0.7 per nm²; no bond to the surface; its class is unchecked against measurements", "r²SCAN+rVV10": -0.31, "rev-vdW-DF2": -0.28, "RPBE-D3": -0.27, "HSE06-D3": -0.36, "ωB97M-V": -0.32}, {"member": "β-Si₃N₄(0001) with 6.0 Si–H and 6.0 NH per nm²", "note": "0.7 per nm²; no bond to the surface; its class is unchecked against measurements", "r²SCAN+rVV10": -0.27, "rev-vdW-DF2": -0.27, "RPBE-D3": -0.28, "HSE06-D3": -0.36, "ωB97M-V": -0.3}, {"member": "β-Si₃N₄(0001) with 6.0 NH₂ and 6.0 NH per nm²", "note": "0.7 per nm²; no bond to the surface; its class is unchecked against measurements", "r²SCAN+rVV10": -0.25, "rev-vdW-DF2": -0.21, "RPBE-D3": -0.24, "HSE06-D3": -0.3, "ωB97M-V": -0.26}, {"member": "β-Si₃N₄(0001) with 6.0 OH and 6.0 NH per nm²", "note": "0.7 per nm²; no bond to the surface; counted from a metastable form of the clean slab; its class is unchecked against measurements", "r²SCAN+rVV10": -0.33, "rev-vdW-DF2": -0.28, "RPBE-D3": -0.28, "HSE06-D3": -0.38, "ωB97M-V": -0.35}], "agreement": {"margin": 0.05, "all methods": {"on_each_member's_sign": {"agree": 6, "disagree": 0}, "on_each_pair's_order": {"agree": 9, "disagree": 0, "too_close_to_tell": 6}}, "rev-vdW-DF2 against r²SCAN+rVV10": {"on_each_member's_sign": {"agree": 6, "disagree": 0}, "on_each_pair's_order": {"agree": 11, "disagree": 0, "too_close_to_tell": 4}, "mean_difference": 0.045, "mean_absolute_difference_as_percent_of_the_mean_size": 8.5, "mean_absolute_difference_in_changes_between_members_as_percent_of_their_mean_size": 10.3}, "RPBE-D3 against r²SCAN+rVV10": {"on_each_member's_sign": {"agree": 6, "disagree": 0}, "on_each_pair's_order": {"agree": 9, "disagree": 0, "too_close_to_tell": 6}, "mean_difference": 0.05, "mean_absolute_difference_as_percent_of_the_mean_size": 10.7, "mean_absolute_difference_in_changes_between_members_as_percent_of_their_mean_size": 15.4}, "HSE06-D3 against r²SCAN+rVV10": {"on_each_member's_sign": {"agree": 6, "disagree": 0}, "on_each_pair's_order": {"agree": 11, "disagree": 0, "too_close_to_tell": 4}, "mean_difference": -0.075, "mean_absolute_difference_as_percent_of_the_mean_size": 14.2, "mean_absolute_difference_in_changes_between_members_as_percent_of_their_mean_size": 7.1}, "ωB97M-V against r²SCAN+rVV10": {"on_each_member's_sign": {"agree": 6, "disagree": 0}, "on_each_pair's_order": {"agree": 11, "disagree": 0, "too_close_to_tell": 4}, "mean_difference": -0.005, "mean_absolute_difference_as_percent_of_the_mean_size": 5.4, "mean_absolute_difference_in_changes_between_members_as_percent_of_their_mean_size": 6.5}}}]}